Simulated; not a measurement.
{"formula": "CeGd3N4", "space_group": "P2/c", "property": "magnetic ground state among collinear orders", "method": {"name": "r²SCAN", "program": "dft", "known_error": "On compounds of Ce, Yb and the actinides in our tests, it told rightly whether a magnet has a net moment or is an antiferromagnet in 29 of 41, and gave moments to 30 of 43 that have no magnetic order. Its competing phases and elements may have used any of our builds. Put on one zero, their energies agreed within 0.13 meV per atom in nine of ten, but about one magnetic run in fifty ended in another state."}, "notes": ["The moments are spins alone, and a site's is that within a sphere whose radius is about 0.4 of its atom's shortest bond.", "A label such as Gd1 counts that element's sites, in the structure's order.", "r²SCAN leaves the 4f electron of trivalent Ce at the Fermi level, which can make an insulator a metal. A partly filled 4f shell has several states in r²SCAN, and a calculation can end in one that is up to 0.1 eV per atom above the lowest.", "r²SCAN can give a metal moments that are too large, or that the real one lacks, and can choose the wrong order.", "The moment on Ce is the spin alone, without the orbital moment, which opposes the spin and is usually larger."], "caution": "Some of these results are doubtful; see the notes after them.", "values": {"magnetic_order": "antiferromagnetic", "kind_of_order_is_decided_in_this_method": false, "net_moment_μB_per_formula_unit": 0.0, "site_moments_μB": {"Ce": [0.43, -0.43], "Gd1": [6.93, -6.93], "Gd2": [6.94, -6.94], "Gd3": [6.94, -6.94], "N1": [0.1, -0.1, 0.03, -0.03], "N2": [0.12, -0.12, 0.01, -0.01]}, "list_of_orders": [{"order": "the ground state's order (spins opposed in none of the Gd2–Gd3 pairs at 3.51 Å, none of the Ce–Gd1 pairs at 3.51 Å, none of the Gd2–Gd2 pairs at 3.52 Å, half of the Gd1–Gd2 pairs at 3.53 Å, half of the Ce–Gd3 pairs at 3.54 Å, half of the Gd1–Gd3 pairs at 4.98 Å, half of the Ce–Gd2 pairs at 4.98 Å and half of the Ce–Gd3 pairs at 5.00 Å)", "energy_meV_per_magnetic_atom": -1.3}, {"order": "parallel spins", "energy_meV_per_magnetic_atom": 0}, {"order": "spins opposed in none of the Gd2–Gd3 pairs at 3.51 Å, none of the Ce–Gd1 pairs at 3.51 Å, half of the Gd2–Gd2 pairs at 3.52 Å, 1/4 of the Gd1–Gd2 pairs at 3.53 Å, 1/4 of the Ce–Gd3 pairs at 3.54 Å, half of the Gd1–Gd3 pairs at 4.98 Å, half of the Ce–Gd2 pairs at 4.98 Å and half of the Ce–Gd3 pairs at 5.00 Å", "energy_meV_per_magnetic_atom": 1.6}, {"order": "spins opposed in none of the Gd2–Gd3 pairs at 3.51 Å, none of the Ce–Gd1 pairs at 3.51 Å, none of the Gd2–Gd2 pairs at 3.52 Å, all of the Gd1–Gd2 pairs at 3.53 Å, all of the Ce–Gd3 pairs at 3.54 Å, all of the Gd1–Gd3 pairs at 4.98 Å, all of the Ce–Gd2 pairs at 4.98 Å and all of the Ce–Gd3 pairs at 5.00 Å", "energy_meV_per_magnetic_atom": 11.5}]}, "structure": {"cell": {"a": 6.121, "b": 7.068, "c": 6.118, "beta": 109.46}, "sites": [["Ce", "2e", 0, 0.1264, 0.25], ["Gd", "2e", 0, 0.6235, 0.25], ["Gd", "2f", 0.5, 0.3767, 0.25], ["Gd", "2f", 0.5, 0.8733, 0.25], ["N", "4g", 0.2481, 0.1243, 0.0011], ["N", "4g", 0.25, 0.3737, 0.4982]], "relaxed_in": "r²SCAN", "starting_structure": "a guess, made by putting other elements into another crystal's structure, and relaxing or resizing it with learned potentials"}, "ground_state": {"method": "r²SCAN", "program": "dft", "energy_above_hull_meV_per_atom": 2}, "notes_on_the_results": {"notes": ["By their coarse meshes of k-points, the list's energies can be several meV off.", "The magnetic order is undecided, since the lowest states are too close to rank with confidence. One of them has a net moment of 21.7 μB per formula unit, and the values are for another. Spins are parallel out to 3.51 Å, and opposed in half of the Gd1–Gd2 pairs at 3.53 Å and in half of the Gd1–Gd3 pairs at 3.53 Å. The spins form (100) layers 2.9 Å apart, two up and two down. The pairs that N bridges at over 140° are Ce–N–Gd at 4.99 Å (179 to 180°) and 5.01 Å (179°), half opposed; and Gd–N–Gd at 4.99 Å (179°) and 5.01 Å (179°), half opposed.", "This is the lowest state found from 40 collinear starts. The list's distances and energies, per Gd, are from rougher runs with fewer k-points, on the structure relaxed from parallel spins. With the full k-points, and relaxed only where that promised a gain, this state lies 1.5 meV per Gd below parallel spins. Relaxing this order promised next to no gain, so its structure is the one to which the parallel start relaxed. The list leaves out further states, from +1.7 up."]}}